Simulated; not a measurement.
{"material": "I4/m Ti₅Se₄(110) on Fm-3m KH(100)", "family": "metals on semiconductors and insulators", "design": {"substrate": "KH", "film": "Ti5Se4", "fit": 1}, "method": "One abrupt interface between two stoichiometric slabs in vacuum, at 0 K, with the film strained to the substrate. Indices are on the axes of each space group's standard setting. Each crystal was relaxed beforehand in r²SCAN+rVV10 in VASP. The learned potential PET-MAD ranked its faces and endings, and with D3 chose the arrangement, and but for magnetic metals and some other magnets set the film's thinning and inner displacements and each slab's far face, which DFT holds as they are. r²SCAN+rVV10 in our DFT code (PAW, 480 eV, dipole correction) relaxed up to 6 Å on each side of the interface, and the same atoms of each slab alone, for up to three pairs of endings. The values are those of the pair with the highest work of separation less the cost of its two cuts, which is the potential's less what the bare slabs gain in DFT. Band edges are those of the unstrained bulk crystals in HSE06, plus any spin–orbit shift from r²SCAN in VASP, lined up by the atoms' potentials in each slab's middle, and followed to the interface along any field there.", "check_against_measurements": {"summary": "The barriers were compared with published measurements on 249 pairs, whatever face was measured and with a pair's two barriers related by its measured gap, and were 0.45 eV off for electrons and 0.53 for holes (root mean square), with the largest misses on wide gaps. Their differences between two substrates under one metal beat predicting none, though for electrons only narrowly without the gaps of over 5 eV, but those between two metals on one substrate didn't: they were 0.44 eV off against 0.38, though 70% of those measured at 0.2 eV or more had the right sign. The works were compared with those of 62 pairs, mostly from liquid drops on ceramics or glass and then raised by 28% (the median by which the solid metals' calculated surface energies exceed their liquids' measured surface tensions), and were 0.76 J/m² too high on average, most of all on nitrides, SiC and diamond, and their differences were worse than predicting none (1.04 against 0.54 J/m²). The dipole is unchecked. Where two metals' barriers were calculated to differ by 0.65 eV or more, the measured difference was typically a third of that, so a ranking of metals is the calculation's, and may not hold in real contacts. The 25 electron barriers that were calculated at 0.6 eV or less, with 1.5 eV or more for holes, were 0.5 eV too low on average. About a fifth of the library was added after this comparison: most of its magnets, ordered alloys and semimetals, every crystal of over 24 atoms, and those with Pr, Nd or a noble gas. Eleven electron barriers with those metals, seven of them Cr's, were then 0.77 eV off, or 0.43 without Cr on BN, which was 2.2 eV too low. Three more were stopped unfinished.", "properties": {"electron barrier": {"bar": "missed, with an error in a change of substrate of 0.63 eV, against a bar of 0.40 and 1.31 for predicting no change", "least_change_taken_as_resolved": "0.65 eV"}, "hole barrier": {"bar": "missed, with an error in a change of substrate of 0.80 eV, against a bar of 0.40 and 1.71 for predicting no change", "least_change_taken_as_resolved": "0.8 eV"}}, "failed": {"a barrier's change between two metals on one substrate": "an error of 0.44 eV, against a bar of 0.40 and 0.38 for predicting no change", "work of separation": "an error in a change of 1.04 J/m², against a bar of 0.45 and 0.54 for predicting no change"}}, "known_limit": "Against measurements of liquid metals on crystals with a gap, this method's works of separation did worse than predicting no change. They are those of ideal, clean faces, and can be many times the measured ones, above all on diamond, SiC and nitrides. Our DFT code often warns that a k-mesh, which is shifted off Γ, lacks the crystal's symmetry. For 107 bulk crystals with that warning, the HSE06 gaps were within 0.1 eV of VASP's. Its effect on the slabs is untested.", "warnings": ["Nothing tests how far the two crystals would react in time, or whether this interface could be grown. Other faces, endings or oxygen contents can give very different values."], "caution": "Some of these results are doubtful; see the notes after them.", "substrate": {"formula": "KH", "space_group": "Fm-3m", "lattice_lengths_A": [5.623, 5.623, 5.623], "face": "(100)", "cells_in_the_ending": 1, "outer_planes_before_relaxing": "KH, KH at 2.8 Å", "on_the_relaxed_bare_face": "each element's outermost atom lies at a depth of 0.0 Å for K and 0.1 Å for H", "hse06_gap_eV": 4.51, "r2scan_rvv10_gap_without_spin_orbit_coupling_eV": 3.82, "spin_orbit_coupling_included": false, "bare_ionisation_energy_eV": 4.43, "bare_electron_affinity_eV": -0.07}, "film": {"formula": "Ti5Se4", "space_group": "I4/m", "lattice_lengths_A": [9.658, 9.658, 3.485], "face": "(110)", "cells_in_the_ending": 1, "outer_planes_before_relaxing": "TiSe, Se at 0.8 Å, Ti at 1.8 Å, Ti at 2.3 Å", "on_the_relaxed_bare_face": "each element's outermost atom lies at a depth of 0.0 Å for Se and 0.4 Å for Ti", "note": "The lattice lengths are the unstrained crystal's, and the bare levels the strained film's.", "bare_work_function_eV": 3.69}, "fit": "5 cells of Ti₅Se₄(110) on 8 of KH(100), with [1-13] along [01-3], in 126.5 Å² and 202 atoms; the film is strained by +4.2% and +2.1% in the plane and −1.8% along its normal", "values": {"electron_barrier_eV": 1.73, "hole_barrier_eV": 2.77, "work_of_separation_J_per_m2": 0.63, "shortest_distance_across_A": 1.86, "interface_dipole_eV": 2.03}, "standard_errors": {}, "definitions": {"electron_barrier_eV": "The substrate's conduction edge less the Fermi level.", "hole_barrier_eV": "The Fermi level less the substrate's valence edge.", "work_of_separation_J_per_m2": "The energy to part the interface into two relaxed slabs, with the film still strained.", "shortest_distance_across_A": "The shortest distance between an atom of the substrate and one of the film.", "interface_dipole_eV": "How far joining raises the film's levels against the substrate's, from where a common vacuum level puts them."}, "search": ["the learned potential PET-MAD, with D3's dispersion, relaxed 32 placings, and has a work of separation of 0.69 J/m² for this one", "KH ends, before relaxing and in one cell of its face, in KH, KH at 2.8 Å", "Ti₅Se₄ ends, before relaxing and in one cell of its face, in TiSe, Se at 0.8 Å, Ti at 1.8 Å, Ti at 2.3 Å"], "other_endings": [], "bonding": "shortest distance across 1.86 Å (Ti–H, the film's atom first); contacts within 1.17 times their covalent radii and 0.7 Å of both atoms' shortest: Ti–H 3.2 per nm² at 1.86–1.95 Å, Se–K 11.9 per nm² at 3.08–3.73 Å, Ti–K 1.6 per nm² at 3.40–3.99 Å", "structure": {"cell_A": [[3.976, 7.953, 0.0], [-11.929, 7.953, 0.0], [0.0, 0.0, 44.8]], "symbols": "K H K H K H K H K H K H K H K H K H K H K H K H K H K H K H K H K H K H K H K H K H K H K H K H K H K H K H K H K H K H K H K H K H K H K H K H K H K H K H K H K H K H K H K H K H K H K H K H K H K H K H K H K H K H K H K H Se Ti Se Ti Ti Ti Se Ti Se Se Ti Se Ti Ti Ti Se Ti Se Se Ti Se Ti Ti Ti Se Ti Se Se Ti Se Ti Ti Ti Se Ti Se Se Ti Se Ti Ti Ti Se Ti Se Se Ti Se Ti Ti Ti Se Ti Se Se Ti Se Ti Ti Ti Se Ti Se Se Ti Se Ti Ti Ti Se Ti Se Se Ti Se Ti Ti Ti Se Ti Se Se Ti Se Ti Ti Ti Se Ti Se", "substrate_atoms": 112, "positions_from_the_learned_potential_A": [[-3.98, 11.93, 6.98], [-5.97, 9.94, 7.02], [-5.96, 9.95, 9.79], [-7.95, 11.93, 9.79], [-7.95, 7.95, 12.6], [-5.96, 9.94, 12.6], [-5.96, 9.94, 15.41], [-3.98, 7.95, 15.41], [-7.95, 7.95, 18.22], [-5.96, 9.94, 18.22], [-5.96, 9.89, 20.92], [-7.96, 7.96, 21.09], [-8.11, 7.67, 24.51], [-4.66, 9.79, 25.18], [-7.95, 7.95, 6.98], [-5.97, 13.92, 7.02], [-5.96, 13.93, 9.79], [-0.0, 0.0, 9.79], [-7.95, 11.93, 12.6], [-5.96, 13.92, 12.6], [-5.96, 13.92, 15.41], [-3.98, 11.93, 15.41], [-7.95, 11.93, 18.22], [-5.96, 13.92, 18.22], [-5.94, 13.96, 20.98], [-7.86, 11.93, 21.15], [-7.94, 11.91, 23.86], [-5.84, 12.95, 25.08], [-0.0, 7.95, 6.98], [-1.99, 5.96, 7.02], [-1.98, 5.97, 9.79], [-3.98, 7.96, 9.79], [-3.98, 3.98, 12.6], [-1.99, 5.96, 12.6], [-1.99, 5.96, 15.41], [-0.0, 3.98, 15.41], [-3.98, 3.98, 18.22], [-1.99, 5.96, 18.22], [-1.94, 6.01, 20.9], [-3.86, 4.03, 21.01], [-3.8, 4.04, 23.72], [-2.69, 6.24, 25.07], [-3.98, 3.98, 6.98], [-1.99, 9.94, 7.02], [-1.98, 9.95, 9.79], [-3.98, 11.93, 9.79], [-3.98, 7.95, 12.6], [-1.99, 9.94, 12.6], [-1.99, 9.94, 15.41], [-0.0, 7.95, 15.41], [-3.98, 7.95, 18.22], [-1.99, 9.94, 18.22], [-1.96, 9.95, 21.0], [-3.97, 7.93, 21.04], [-4.1, 7.91, 23.76], [-1.66, 9.89, 23.57], [-3.98, 7.95, 6.98], [-5.97, 5.96, 7.02], [-5.96, 5.97, 9.79], [-7.95, 7.96, 9.79], [-3.98, 11.93, 12.6], [-5.96, 5.96, 12.6], [-5.96, 5.96, 15.41], [-3.98, 3.98, 15.41], [-3.98, 11.93, 18.22], [-5.96, 5.96, 18.22], [-6.02, 5.93, 20.97], [-4.08, 11.87, 21.17], [-3.38, 11.83, 24.32], [-5.99, 6.02, 23.52], [-7.95, 11.93, 6.98], [-9.95, 9.94, 7.02], [-9.93, 9.95, 9.79], [-0.0, 3.98, 9.79], [0.0, 0.0, 12.6], [-9.94, 9.94, 12.6], [-9.94, 9.94, 15.41], [-7.95, 7.95, 15.41], [0.0, 0.0, 18.22], [-9.94, 9.94, 18.22], [-9.94, 9.94, 21.08], [-0.03, 0.03, 21.16], [-0.42, 0.46, 23.91], [-9.85, 9.78, 23.75], [3.98, 7.95, 6.98], [1.98, 5.96, 7.02], [2.0, 5.97, 9.79], [-0.0, 7.96, 9.79], [0.0, 3.98, 12.6], [1.99, 5.96, 12.6], [1.99, 5.96, 15.41], [-7.95, 11.93, 15.41], [0.0, 3.98, 18.22], [1.99, 5.96, 18.22], [1.94, 5.98, 21.03], [-0.09, 3.94, 21.21], [0.75, 4.12, 24.57], [1.92, 6.26, 23.62], [-0.0, 3.98, 6.98], [-1.99, 1.99, 7.02], [-1.98, 2.0, 9.79], [-3.98, 3.98, 9.79], [0.0, 7.95, 12.6], [-1.99, 1.99, 12.6], [-1.99, 1.99, 15.41], [-0.0, 0.0, 15.41], [0.0, 7.95, 18.22], [-1.99, 1.99, 18.22], [-2.03, 1.98, 20.89], [-0.01, 7.95, 21.01], [-0.48, 7.74, 24.47], [-1.47, 3.01, 25.02], [-3.85, 9.86, 37.82], [-3.16, 4.25, 37.47], [-0.07, 9.76, 37.05], [-2.27, 8.67, 36.1], [-5.14, 9.22, 35.57], [-4.84, 3.41, 35.15], [-3.06, 10.26, 34.21], [-3.96, 7.82, 33.5], [0.68, 10.14, 33.4], [-3.03, 8.28, 31.15], [-2.39, 2.66, 31.05], [-4.87, 3.39, 30.35], [-3.09, 10.22, 29.38], [-4.35, 7.61, 28.96], [-0.1, 9.74, 28.47], [-2.3, 8.65, 27.45], [-4.79, 9.47, 26.97], [-4.13, 3.75, 26.78], [-5.44, 13.04, 37.82], [-4.75, 7.43, 37.47], [-5.64, 4.99, 37.05], [-3.86, 11.85, 36.1], [-6.73, 12.4, 35.57], [-6.43, 6.59, 35.15], [-4.65, 13.44, 34.21], [-5.55, 11.0, 33.5], [-4.89, 5.36, 33.4], [-4.61, 11.46, 31.16], [-3.96, 5.83, 31.04], [-6.44, 6.59, 30.36], [-4.66, 13.43, 29.42], [-5.96, 10.83, 28.95], [-5.63, 5.02, 28.48], [-3.87, 11.86, 27.55], [-6.29, 12.66, 26.92], [-5.63, 6.98, 26.72], [-11.01, 8.27, 37.82], [-6.34, 10.61, 37.47], [-7.23, 8.17, 37.05], [-9.43, 7.08, 36.1], [3.61, 7.63, 35.57], [-8.02, 9.77, 35.15], [-10.22, 8.67, 34.21], [-7.14, 14.18, 33.5], [-6.48, 8.55, 33.4], [-6.21, 14.66, 31.17], [-5.55, 9.02, 31.04], [-8.04, 9.77, 30.35], [-10.26, 8.68, 29.4], [-7.52, 13.94, 29.0], [-7.19, 8.2, 28.47], [-9.4, 7.09, 27.55], [-7.9, 15.75, 27.21], [-7.29, 10.2, 26.73], [-0.67, 3.5, 37.82], [-7.93, 13.79, 37.47], [-8.82, 11.35, 37.05], [0.91, 2.31, 36.1], [-1.96, 2.86, 35.57], [2.32, 5.0, 35.15], [0.12, 3.9, 34.21], [-0.78, 1.46, 33.5], [-8.07, 11.73, 33.4], [0.14, 1.94, 31.16], [-7.13, 12.19, 31.05], [2.29, 4.98, 30.37], [0.09, 3.9, 29.39], [-1.21, 1.29, 28.99], [-8.85, 11.35, 28.47], [0.88, 2.31, 27.49], [-1.62, 3.04, 26.92], [-8.81, 13.34, 26.74], [-2.26, 6.68, 37.82], [-1.56, 1.06, 37.47], [1.52, 6.58, 37.05], [-0.68, 5.49, 36.1], [-3.55, 6.04, 35.57], [0.73, 8.18, 35.15], [-1.47, 7.08, 34.21], [-2.37, 4.64, 33.5], [2.27, 6.96, 33.4], [-1.45, 5.11, 31.14], [3.19, 7.43, 31.04], [0.69, 8.16, 30.36], [-1.51, 7.06, 29.36], [-2.77, 4.44, 28.95], [1.52, 6.57, 28.48], [-0.68, 5.46, 27.48], [-3.13, 6.18, 26.92], [1.53, 8.54, 26.77]], "relaxed_positions_A": [[-3.98, 11.93, 6.98], [-5.97, 9.94, 7.02], [-5.96, 9.95, 9.79], [-7.95, 11.93, 9.79], [-7.95, 7.95, 12.6], [-5.96, 9.94, 12.6], [-5.96, 9.94, 15.41], [-3.98, 7.95, 15.41], [-7.95, 7.95, 18.22], [-5.96, 9.94, 18.22], [-5.97, 9.9, 20.96], [-7.96, 7.98, 20.96], [-8.12, 7.67, 24.64], [-4.7, 9.77, 25.2], [-7.95, 7.95, 6.98], [-5.97, 13.92, 7.02], [-5.96, 13.93, 9.79], [-0.0, 0.0, 9.79], [-7.95, 11.93, 12.6], [-5.96, 13.92, 12.6], [-5.96, 13.92, 15.41], [-3.98, 11.93, 15.41], [-7.95, 11.93, 18.22], [-5.96, 13.92, 18.22], [-5.92, 13.96, 21.06], [-7.86, 11.94, 21.14], [-7.94, 11.85, 23.95], [-5.84, 12.95, 25.12], [-0.0, 7.95, 6.98], [-1.99, 5.96, 7.02], [-1.98, 5.97, 9.79], [-3.98, 7.96, 9.79], [-3.98, 3.98, 12.6], [-1.99, 5.96, 12.6], [-1.99, 5.96, 15.41], [0.0, 3.98, 15.41], [-3.98, 3.98, 18.22], [-1.99, 5.96, 18.22], [-1.91, 6.01, 20.94], [-3.85, 4.03, 20.99], [-3.8, 4.04, 23.78], [-2.7, 6.23, 25.09], [-3.98, 3.98, 6.98], [-1.99, 9.94, 7.02], [-1.98, 9.95, 9.79], [-3.98, 11.93, 9.79], [-3.98, 7.95, 12.6], [-1.99, 9.94, 12.6], [-1.99, 9.94, 15.41], [0.0, 7.95, 15.41], [-3.98, 7.95, 18.22], [-1.99, 9.94, 18.22], [-1.96, 9.96, 21.02], [-3.97, 7.93, 21.0], [-4.13, 7.88, 23.79], [-1.65, 9.88, 23.55], [-3.98, 7.95, 6.98], [-5.97, 5.96, 7.02], [-5.96, 5.97, 9.79], [-7.95, 7.96, 9.79], [-3.98, 11.93, 12.6], [-5.96, 5.96, 12.6], [-5.96, 5.96, 15.41], [-3.98, 3.98, 15.41], [-3.98, 11.93, 18.22], [-5.96, 5.96, 18.22], [-6.03, 5.92, 20.98], [-4.08, 11.88, 21.02], [-3.3, 11.82, 24.48], [-6.05, 6.02, 23.51], [-7.95, 11.93, 6.98], [-9.95, 9.94, 7.02], [-9.93, 9.95, 9.79], [-0.0, 3.98, 9.79], [0.0, 0.0, 12.6], [-9.94, 9.94, 12.6], [-9.94, 9.94, 15.41], [-7.95, 7.95, 15.41], [0.0, 0.0, 18.22], [-9.94, 9.94, 18.22], [-9.95, 9.95, 21.1], [-0.02, 0.03, 21.1], [-0.43, 0.45, 23.96], [-9.85, 9.78, 23.75], [3.98, 7.95, 6.98], [1.98, 5.96, 7.02], [2.0, 5.97, 9.79], [-0.0, 7.96, 9.79], [0.0, 3.98, 12.6], [1.99, 5.96, 12.6], [1.99, 5.96, 15.41], [-7.95, 11.93, 15.41], [0.0, 3.98, 18.22], [1.99, 5.96, 18.22], [1.93, 5.97, 21.06], [-0.09, 3.94, 21.04], [0.79, 4.15, 24.77], [1.88, 6.28, 23.62], [-0.0, 3.98, 6.98], [-1.99, 1.99, 7.02], [-1.98, 2.0, 9.79], [-3.98, 3.98, 9.79], [0.0, 7.95, 12.6], [-1.99, 1.99, 12.6], [-1.99, 1.99, 15.41], [0.0, 0.0, 15.41], [0.0, 7.95, 18.22], [-1.99, 1.99, 18.22], [-2.04, 1.97, 20.94], [-0.01, 7.97, 20.89], [-0.53, 7.78, 24.64], [-1.48, 2.99, 25.05], [-3.79, 9.89, 37.89], [-3.09, 4.27, 37.54], [-0.01, 9.79, 37.12], [-2.2, 8.7, 36.17], [-5.08, 9.25, 35.64], [-4.77, 3.43, 35.22], [-2.99, 10.29, 34.28], [-3.89, 7.85, 33.57], [0.74, 10.16, 33.47], [-3.0, 8.28, 31.18], [-2.37, 2.66, 31.03], [-4.84, 3.4, 30.38], [-3.03, 10.24, 29.44], [-4.34, 7.61, 28.99], [-0.15, 9.7, 28.51], [-2.33, 8.64, 27.51], [-4.8, 9.45, 27.03], [-4.15, 3.74, 26.82], [-5.38, 13.07, 37.89], [-4.68, 7.45, 37.54], [-5.58, 5.02, 37.12], [-3.8, 11.88, 36.17], [-6.67, 12.43, 35.64], [-6.36, 6.61, 35.22], [-4.58, 13.47, 34.28], [-5.49, 11.03, 33.57], [-4.82, 5.39, 33.47], [-4.59, 11.48, 31.19], [-3.95, 5.83, 31.03], [-6.41, 6.6, 30.4], [-4.61, 13.47, 29.48], [-5.96, 10.84, 29.0], [-5.7, 4.98, 28.51], [-3.9, 11.85, 27.61], [-6.31, 12.67, 26.99], [-5.66, 6.96, 26.77], [-10.95, 8.3, 37.89], [-6.27, 10.64, 37.54], [-7.17, 8.2, 37.12], [-9.36, 7.11, 36.17], [3.67, 7.66, 35.64], [-7.95, 9.8, 35.22], [-10.15, 8.7, 34.28], [-7.08, 14.21, 33.57], [-6.41, 8.57, 33.47], [-6.17, 14.67, 31.21], [-5.53, 9.03, 31.03], [-8.01, 9.78, 30.39], [-10.19, 8.7, 29.47], [-7.52, 13.96, 29.04], [-7.26, 8.16, 28.5], [-9.43, 7.1, 27.61], [-7.93, 15.74, 27.27], [-7.31, 10.19, 26.78], [-0.61, 3.53, 37.89], [-7.86, 13.82, 37.54], [-8.76, 11.38, 37.12], [0.98, 2.33, 36.17], [-1.9, 2.88, 35.64], [2.39, 5.02, 35.22], [0.19, 3.93, 34.28], [-0.71, 1.49, 33.57], [-8.0, 11.75, 33.47], [0.17, 1.95, 31.2], [-7.12, 12.2, 31.04], [2.33, 5.0, 30.42], [0.15, 3.92, 29.45], [-1.2, 1.29, 29.04], [-8.9, 11.33, 28.52], [0.86, 2.28, 27.56], [-1.63, 3.01, 26.99], [-8.83, 13.34, 26.8], [-2.2, 6.71, 37.89], [-1.5, 1.09, 37.54], [1.58, 6.61, 37.12], [-0.61, 5.51, 36.17], [-3.49, 6.06, 35.64], [0.8, 8.21, 35.22], [-1.4, 7.11, 34.28], [-2.3, 4.67, 33.57], [2.33, 6.98, 33.47], [-1.42, 5.12, 31.18], [3.21, 7.44, 31.06], [0.72, 8.17, 30.4], [-1.45, 7.08, 29.41], [-2.77, 4.43, 28.99], [1.46, 6.53, 28.53], [-0.71, 5.43, 27.53], [-3.15, 6.17, 26.98], [1.53, 8.5, 26.82]], "largest_force_eV_per_A": 0.059}, "notes_on_the_results": {"warnings": ["The joined cell has rearranged, moving an atom of H in KH by 1.9 Å, and another search could end elsewhere.", "The crystals have begun to react or mix, and the values include that. These atoms have lost at least half of their shortest bonds to their own crystal, and are bonded to the other: 1 H of KH (from K to Ti)."]}, "run_times": ["structure search with the learned potential PET-MAD and D3 (202 atoms): 301 s on 16 vCPUs (AMD EPYC).", "r²SCAN+rVV10 potentials and edges of a bulk crystal in our DFT code (2 atoms): 6 s on 16 vCPUs (Intel Xeon).", "HSE06 band edges of a bulk crystal in our DFT code (2 atoms): 4 s on 16 vCPUs (AMD EPYC).", "r²SCAN+rVV10 relaxation of a slab in our DFT code, 3 runs (90 to 202 atoms): 54 to 550 s each on 16 vCPUs (AMD EPYC, Intel Xeon).", "r²SCAN+rVV10 single point of a slab in our DFT code, 3 runs (90 to 202 atoms): 86 to 792 s each on 16 vCPUs (AMD EPYC)."]}